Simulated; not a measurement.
{"material": "P2₁3 CoSi(111) on Pn-3m Cu₂O(111)", "family": "metals on semiconductors and insulators", "design": {"substrate": "Cu2O", "film": "CoSi", "fit": 1}, "method": "One abrupt interface between two stoichiometric slabs in vacuum, at 0 K, with the film strained to the substrate. Indices are on the axes of each space group's standard setting. Each crystal was relaxed beforehand in r²SCAN+rVV10 in VASP. The learned potential PET-MAD ranked its faces and endings, and with D3 chose the arrangement, and but for magnetic metals and some other magnets set the film's thinning and inner displacements and each slab's far face, which DFT holds as they are. r²SCAN+rVV10 in our DFT code (PAW, 480 eV, dipole correction) relaxed up to 6 Å on each side of the interface, and the same atoms of each slab alone, for up to three pairs of endings. The values are those of the pair with the highest work of separation less the cost of its two cuts, which is the potential's less what the bare slabs gain in DFT. Band edges are those of the unstrained bulk crystals in HSE06, plus any spin–orbit shift from r²SCAN in VASP, lined up by the atoms' potentials in each slab's middle, and followed to the interface along any field there.", "check_against_measurements": {"summary": "The barriers were compared with published measurements on 249 pairs, whatever face was measured and with a pair's two barriers related by its measured gap, and were 0.45 eV off for electrons and 0.53 for holes (root mean square), with the largest misses on wide gaps. Their differences between two substrates under one metal beat predicting none, though for electrons only narrowly without the gaps of over 5 eV, but those between two metals on one substrate didn't: they were 0.44 eV off against 0.38, though 70% of those measured at 0.2 eV or more had the right sign. The works were compared with those of 62 pairs, mostly from liquid drops on ceramics or glass and then raised by 28% (the median by which the solid metals' calculated surface energies exceed their liquids' measured surface tensions), and were 0.76 J/m² too high on average, most of all on nitrides, SiC and diamond, and their differences were worse than predicting none (1.04 against 0.54 J/m²). The dipole is unchecked. Where two metals' barriers were calculated to differ by 0.65 eV or more, the measured difference was typically a third of that, so a ranking of metals is the calculation's, and may not hold in real contacts. The 25 electron barriers that were calculated at 0.6 eV or less, with 1.5 eV or more for holes, were 0.5 eV too low on average. About a fifth of the library was added after this comparison: most of its magnets, ordered alloys and semimetals, every crystal of over 24 atoms, and those with Pr, Nd or a noble gas. Eleven electron barriers with those metals, seven of them Cr's, were then 0.77 eV off, or 0.43 without Cr on BN, which was 2.2 eV too low. Three more were stopped unfinished.", "properties": {"electron barrier": {"bar": "missed, with an error in a change of substrate of 0.63 eV, against a bar of 0.40 and 1.31 for predicting no change", "least_change_taken_as_resolved": "0.65 eV"}, "hole barrier": {"bar": "missed, with an error in a change of substrate of 0.80 eV, against a bar of 0.40 and 1.71 for predicting no change", "least_change_taken_as_resolved": "0.8 eV"}}, "failed": {"a barrier's change between two metals on one substrate": "an error of 0.44 eV, against a bar of 0.40 and 0.38 for predicting no change", "work of separation": "an error in a change of 1.04 J/m², against a bar of 0.45 and 0.54 for predicting no change"}}, "known_limit": "Against measurements of liquid metals on crystals with a gap, this method's works of separation did worse than predicting no change. They are those of ideal, clean faces, and can be many times the measured ones, above all on diamond, SiC and nitrides.", "warnings": ["Nothing tests how far the two crystals would react in time, or whether this interface could be grown. Other faces, endings or oxygen contents can give very different values."], "caution": "Some of these results are doubtful; see the notes after them.", "substrate": {"formula": "Cu2O", "space_group": "Pn-3m", "lattice_lengths_A": [4.24, 4.24, 4.24], "face": "(111)", "cells_in_the_ending": 1, "outer_planes_before_relaxing": "O, Cu₄ at 0.6 Å, O at 1.2 Å, O at 2.4 Å", "on_the_relaxed_bare_face": "each element's outermost atom lies at a depth of 0.0 Å for O and 0.6 Å for Cu", "hse06_gap_eV": 1.95, "r2scan_rvv10_gap_without_spin_orbit_coupling_eV": 0.79, "spin_orbit_coupling_included": true, "bare_ionisation_energy_eV": 5.74, "bare_electron_affinity_eV": 3.79}, "film": {"formula": "CoSi", "space_group": "P2_13", "lattice_lengths_A": [4.376, 4.376, 4.376], "face": "(111)", "cells_in_the_ending": 1, "outer_planes_before_relaxing": "Si, Co₃ at 0.8 Å, Si₃ at 1.6 Å, CoSi at 2.4 Å", "on_the_relaxed_bare_face": "each element's outermost atom lies at a depth of 0.0 Å for Si and 0.9 Å for Co", "note": "The lattice lengths are the unstrained crystal's, and the bare levels the strained film's.", "bare_work_function_eV": 5.16}, "fit": "1 cell of CoSi(111) on 1 of Cu₂O(111), with [1-10] along [10-1], in 31.1 Å² and 94 atoms; the film is strained by −3.1% and −3.1% in the plane and +2.6% along its normal", "values": {"electron_barrier_eV": 0.87, "hole_barrier_eV": 1.09, "work_of_separation_J_per_m2": 2.57, "shortest_distance_across_A": 1.66, "interface_dipole_eV": 0.51}, "standard_errors": {"work_of_separation_J_per_m2": 0.06, "electron_barrier_eV": 0.04, "hole_barrier_eV": 0.04, "interface_dipole_eV": 0.12, "shortest_distance_across_A": 0.14}, "definitions": {"electron_barrier_eV": "The substrate's conduction edge less the Fermi level.", "hole_barrier_eV": "The Fermi level less the substrate's valence edge.", "work_of_separation_J_per_m2": "The energy to part the interface into two relaxed slabs, with the film still strained.", "shortest_distance_across_A": "The shortest distance between an atom of the substrate and one of the film.", "interface_dipole_eV": "How far joining raises the film's levels against the substrate's, from where a common vacuum level puts them.", "standard_errors": "Rough allowances for tied endings, a field in a slab, charge in r²SCAN's bands or a semimetal's gap on the k-mesh. They aren't statistical, and leave out the method's own error."}, "search": ["the learned potential PET-MAD, with D3's dispersion, relaxed 32 placings of 2 pairs of endings, and has a work of separation of 2.69 J/m² for this one", "Cu₂O ends, before relaxing and in one cell of its face, in O, Cu₄ at 0.6 Å, O at 1.2 Å, O at 2.4 Å", "CoSi ends, before relaxing and in one cell of its face, in Si, Co₃ at 0.8 Å, Si₃ at 1.6 Å, CoSi at 2.4 Å", "CoSi is chiral, and the search may have laid it in either hand"], "other_endings": ["in the same DFT with CoSi ending in Co₃, Si₃ at 0.8 Å, CoSi at 1.6 Å, Co₃ at 2.5 Å, which ranks 0.29 J/m² behind: electron barrier 0.95 eV, hole barrier 1.01 eV, dipole +0.28 eV and work of separation 2.46 J/m², with a bare work function of 5.01 eV for CoSi and Co–O nearest across (its joined cell's furthest atom, of Cu, moved 0.99 Å; less sure, for a rearranged bare slab)", "another pair of endings ties with the first, in this ranking or in the potential's alone, so its values could have come first"], "bonding": "shortest distance across 1.66 Å (Si–O, the film's atom first); contacts within 1.17 times their covalent radii and 0.7 Å of both atoms' shortest: Si–O 3.2 per nm² at 1.66 Å, Si–Cu 9.6 per nm² at 2.28–2.44 Å, Co–Cu 22.5 per nm² at 2.46–2.92 Å", "structure": {"cell_A": [[5.996, 0.0, 0.0], [-2.998, 5.193, 0.0], [0.0, 0.0, 48.0]], "symbols": "O Cu Cu Cu Cu O O Cu Cu Cu Cu O O Cu Cu Cu Cu O O Cu Cu Cu Cu O O Cu Cu Cu Cu O O Cu Cu Cu Cu O O Cu Cu Cu Cu O O Cu Cu Cu Cu O O Cu Cu Cu Cu O Co Si Si Si Co Co Co Si Co Si Si Si Co Co Co Si Co Si Si Si Co Co Co Si Co Si Si Si Co Co Co Si Co Si Si Si Co Co Co Si", "substrate_atoms": 54, "positions_from_the_learned_potential_A": [[3.0, 1.22, 7.0], [0.07, 2.36, 7.9], [4.49, 0.46, 7.67], [1.52, 0.42, 7.66], [2.97, 2.9, 7.67], [3.0, 4.69, 8.16], [-0.01, 3.45, 9.45], [3.0, 4.96, 10.0], [1.47, 2.62, 10.13], [-1.5, 2.6, 10.11], [-0.01, 5.17, 10.02], [2.99, 1.71, 10.63], [0.0, 0.0, 11.83], [3.0, 1.73, 12.44], [-1.5, 4.33, 12.44], [1.5, 4.33, 12.44], [-0.0, 1.73, 12.44], [-0.0, 3.46, 13.05], [3.0, 1.73, 14.28], [-0.0, 3.46, 14.89], [4.5, 0.87, 14.89], [1.5, 0.87, 14.89], [3.0, 3.46, 14.89], [0.0, 0.0, 15.5], [0.0, 3.46, 16.73], [0.0, 0.0, 17.34], [1.5, 2.6, 17.34], [-1.5, 2.6, 17.34], [3.0, -0.0, 17.34], [3.0, 1.73, 17.95], [0.0, 0.0, 19.17], [3.0, 1.73, 19.79], [-1.5, 4.33, 19.79], [1.5, 4.33, 19.79], [0.0, 1.73, 19.79], [0.0, 3.46, 20.4], [3.0, 1.73, 21.62], [0.0, 3.46, 22.23], [4.5, 0.87, 22.23], [1.5, 0.87, 22.23], [3.0, 3.46, 22.23], [0.0, 0.0, 22.79], [-0.07, 3.47, 24.06], [2.96, 5.03, 24.61], [1.46, 2.58, 24.66], [4.38, 2.6, 24.65], [2.92, 0.06, 24.6], [2.92, 1.73, 25.41], [2.79, 5.03, 26.4], [2.69, 1.63, 27.38], [3.32, 4.52, 28.12], [1.07, 4.47, 26.8], [0.06, 1.63, 26.7], [-0.46, 3.43, 26.96], [2.57, 1.32, 41.0], [1.09, 2.84, 40.51], [-1.01, 4.46, 40.51], [4.63, 1.84, 40.51], [1.09, 4.89, 39.63], [3.21, 3.44, 39.63], [0.41, 0.81, 39.63], [2.57, 1.31, 38.84], [-0.43, 3.04, 38.55], [-1.94, 4.57, 37.89], [5.0, 0.98, 37.89], [1.64, 3.59, 37.89], [1.08, 1.46, 37.07], [0.19, 5.15, 37.07], [3.44, 2.53, 37.07], [-0.43, 3.04, 36.27], [2.57, 4.78, 36.0], [4.06, 1.1, 35.3], [2.01, 2.71, 35.3], [1.64, 0.13, 35.3], [4.08, 3.19, 34.51], [0.19, 1.68, 34.5], [0.44, 4.26, 34.51], [2.56, 4.78, 33.68], [2.57, 1.31, 33.45], [1.07, 2.84, 32.72], [-0.98, 4.44, 32.73], [4.63, 1.86, 32.71], [1.09, 4.92, 31.91], [3.19, 3.43, 31.95], [0.43, 0.8, 31.93], [2.56, 1.33, 31.16], [-0.41, 3.05, 30.93], [-1.91, 4.59, 30.21], [5.03, 0.98, 30.03], [1.61, 3.64, 29.96], [1.08, 1.52, 29.37], [0.14, 5.19, 29.42], [3.46, 2.51, 29.5], [-0.56, 3.09, 28.58]], "relaxed_positions_A": [[3.0, 1.22, 7.0], [0.07, 2.36, 7.9], [4.49, 0.46, 7.67], [1.52, 0.42, 7.66], [2.97, 2.9, 7.67], [3.0, 4.69, 8.16], [-0.01, 3.45, 9.45], [3.0, 4.96, 10.0], [1.47, 2.62, 10.13], [-1.5, 2.6, 10.11], [-0.01, 5.17, 10.02], [2.99, 1.71, 10.63], [0.0, 0.0, 11.83], [3.0, 1.73, 12.44], [-1.5, 4.33, 12.44], [1.5, 4.33, 12.44], [0.0, 1.73, 12.44], [0.0, 3.46, 13.05], [3.0, 1.73, 14.28], [0.0, 3.46, 14.89], [4.5, 0.87, 14.89], [1.5, 0.87, 14.89], [3.0, 3.46, 14.89], [0.0, 0.0, 15.5], [0.0, 3.46, 16.73], [0.0, 0.0, 17.34], [1.5, 2.6, 17.34], [-1.5, 2.6, 17.34], [3.0, 0.0, 17.34], [3.0, 1.73, 17.95], [0.0, 0.0, 19.17], [3.0, 1.73, 19.79], [-1.5, 4.33, 19.79], [1.5, 4.33, 19.79], [0.0, 1.73, 19.79], [0.0, 3.46, 20.4], [3.0, 1.73, 21.62], [0.0, 3.46, 22.23], [4.5, 0.87, 22.23], [1.5, 0.87, 22.23], [3.0, 3.46, 22.23], [0.0, 0.0, 22.81], [-0.07, 3.42, 24.06], [2.97, 5.02, 24.63], [1.47, 2.53, 24.64], [4.39, 2.52, 24.66], [2.9, 0.01, 24.59], [2.92, 1.67, 25.42], [2.91, 4.89, 26.44], [2.73, 1.5, 27.39], [2.81, 4.74, 28.35], [1.15, 4.3, 26.62], [0.06, 1.52, 26.69], [-0.4, 3.32, 26.98], [2.61, 1.37, 41.08], [1.13, 2.9, 40.59], [-0.97, 4.52, 40.59], [4.68, 1.89, 40.6], [1.13, 4.95, 39.72], [3.25, 3.5, 39.72], [0.45, 0.86, 39.72], [2.61, 1.37, 38.93], [-0.39, 3.1, 38.64], [-1.89, 4.62, 37.97], [5.05, 1.04, 37.97], [1.68, 3.65, 37.97], [1.13, 1.52, 37.16], [0.23, 5.2, 37.16], [3.48, 2.58, 37.16], [-0.39, 3.1, 36.35], [2.61, 4.83, 36.09], [4.1, 1.16, 35.39], [2.05, 2.77, 35.39], [1.68, 0.18, 35.39], [4.12, 3.25, 34.59], [0.23, 1.74, 34.59], [0.48, 4.32, 34.59], [2.61, 4.83, 33.76], [2.61, 1.37, 33.52], [1.11, 2.89, 32.8], [-0.94, 4.5, 32.81], [4.67, 1.91, 32.8], [1.14, 4.97, 31.96], [3.23, 3.48, 31.98], [0.47, 0.85, 31.97], [2.6, 1.37, 31.21], [-0.38, 3.1, 30.97], [-1.85, 4.63, 30.21], [5.07, 1.06, 30.11], [1.65, 3.66, 30.11], [1.14, 1.57, 29.4], [0.2, 5.25, 29.44], [3.48, 2.55, 29.49], [-0.52, 3.18, 28.63]], "largest_force_eV_per_A": 0.02}, "notes_on_the_results": {"warnings": ["The joined cell has rearranged, moving an atom of Cu in Cu₂O by 2.1 Å, and another search could end elsewhere.", "The crystals have begun to react or mix, and the values include that. These atoms have lost at least half of their shortest bonds to their own crystal, and are bonded to the other: 1 Cu of Cu₂O (from O to Si).", "Alone, the slab of Cu₂O has rearranged, moving an atom of Cu by 1.2 Å. Its bare levels are that slab's, and the work is measured against it."]}, "run_times": ["structure search with the learned potential PET-MAD and D3 (94 atoms): 183 s on 16 vCPUs (Intel Xeon).", "r²SCAN+rVV10 potentials and edges of a bulk crystal in our DFT code (6 atoms): 6 s on 16 vCPUs (AMD EPYC).", "HSE06 band edges of a bulk crystal in our DFT code (6 atoms): 9 s on 16 vCPUs (AMD EPYC).", "r²SCAN+rVV10 relaxation of a slab in our DFT code, 5 runs (40 to 94 atoms): 51 to 499 s each on 16 vCPUs (AMD EPYC).", "r²SCAN+rVV10 single point of a slab in our DFT code, 5 runs (40 to 94 atoms): 45 to 397 s each on 16 vCPUs (AMD EPYC)."]}